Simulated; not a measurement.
{"formula": "Y3NiPt2Zn3", "space_group": "P-62m", "property": "Bader charges", "method": {"name": "r²SCAN, with Bader's analysis of the density", "program": "our DFT code", "known_error": "In our tests on over 100 crystals, our DFT code's and VASP's mean charges of an element differed by 0.01 e in the median, and by about 0.3 e at most, in perchlorates, where our DFT code's match a calculation with all the electrons."}, "notes": ["A Bader charge is not an oxidation state: in a salt it's usually smaller, and in an alloy it also counts how the atoms share the space.", "Our own script averages the atoms' charges, and gives any maximum of the density on a bond between two like atoms of a non-metal or metalloid to those atoms.", "Electrons between the atoms, as in an electride, count as an atom's unless the density has a maximum there.", "The values leave out spin–orbit coupling."], "values": {"mean_charges_e": {"Y": 1.71, "Ni": -0.93, "Pt": -1.84, "Zn": -0.18}, "mean_basin_volumes_Å3": {"Y": 14.9, "Ni": 17.7, "Pt": 27.8, "Zn": 17.2}}, "structure": {"cell": {"a": 7.157, "c": 3.826}, "sites": [["Y", "3f", 0.4032, 0, 0], ["Ni", "1a", 0, 0, 0], ["Pt", "2d", "1/3", "2/3", 0.5], ["Zn", "3g", 0.7684, 0, 0.5]], "relaxed_in": "r²SCAN", "starting_structure": "a guess, made by putting other elements into another crystal's structure, and relaxing or resizing it with learned potentials"}, "ground_state": {"method": "r²SCAN", "program": "our DFT code", "energy_above_hull_meV_per_atom": 0, "magnetic_order": "none"}, "run_times": {"this_property": ["Our DFT code, r²SCAN single point with Bader charges (9 atoms, 637 k-points): 25 s on 4 vCPUs (AMD EPYC)."]}}